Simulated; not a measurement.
{"formula": "Hf2V3Ga4", "space_group": "P2_1/c", "property": "plasma frequency and Fermi velocity", "method": {"name": "r²SCAN", "program": "The DFT code and BoltzTraP2 26.3.1", "known_error": "In our tests on 28 metals, its plasma frequencies missed the measured ones by 13% in the median and were mostly too high, most of all in the magnets Fe and FeSn, at 1.7 and 2.6 times the measured."}, "notes": ["BoltzTraP2 interpolated the bands from 4058 irreducible k-points. The sums over the Fermi surface are at 300 K, without spin–orbit coupling. The plasma frequency is Drude's, unscreened. All electrons are taken to have one mean free path λ, which isn't calculated. Correlations that make electrons heavier are left out.", "These are the figures of the magnetic order that is given, and can change much with that order.", "The remaining notes are on the crystal's structure and ground state.", "r²SCAN's large moments on V made several metals' volumes over 5% too large in our tests."], "caution": "The crystal's structure or ground state is in some doubt; see the notes after the results.", "values": {"plasma_frequency_eV": 1.7, "rms_fermi_velocity_1e5_m_per_s": 2.54, "resistivity_times_mean_free_path_1e-16_ohm_m2": 46.4, "lowest_plasma_frequency_eV": 1.42, "highest_plasma_frequency_eV": 1.94, "resistivity_times_mean_free_path_along_best_axis_1e-16_ohm_m2": 36.1, "resistivity_times_mean_free_path_along_worst_axis_1e-16_ohm_m2": 63.5, "spin_polarisation_of_current_percent": -70}, "structure": {"cell": {"a": 6.821, "b": 6.78, "c": 6.704, "beta": 110.15}, "sites": [["Hf", "4e", 0.3125, 0.1635, 0.438], ["V", "2a", 0, 0, 0], ["V", "4e", 0.2471, 0.681, 0.2541], ["Ga", "4e", 0.0125, 0.1315, 0.6339], ["Ga", "4e", 0.4184, 0.5374, 0.6398]], "relaxed_in": "r²SCAN", "starting_structure": "a guess, made by putting other elements into another crystal's structure, and relaxing or resizing it with learned potentials"}, "ground_state": {"method": "r²SCAN", "program": "dft", "energy_above_hull_meV_per_atom": 0, "magnetic_order": "ferrimagnetic"}, "notes_on_the_results": {"notes": ["The plasma frequency is 1.94 eV along b, 1.71 at 4° from a and 1.42 at 4° from the normal to the ab plane, with a root mean square of 1.70.", "The resistivity times λ is 36.1 × 10⁻¹⁶ Ω m² along b, 47.3 at 2° from a and 63.5 at 2° from the normal to the ab plane, with a harmonic mean of 46.4.", "The mean plasma frequency is 0.66 eV for the majority spin and 1.57 eV for the minority spin, which add in squares. In these sums the two spins have 0.06 and 0.22 states per eV and atom, with root-mean-square velocities of 2.17 and 2.63 × 10⁵ m/s. With one relaxation time, the current's spin polarisation is 70%, in favour of the minority spin.", "The remaining notes are on the crystal's structure and ground state.", "Only some starts reach its moments, and DFT often gives such a metal moments that the real one lacks, so this one's may not be real."]}, "run_times": {"this_property": ["r²SCAN single point with band energies, 17 runs (18 atoms, 336 k-points, spin-polarised): from 63 s (bands at 75 k-points) to 2.9 min (bands at 580 k-points) on 16 vCPUs (AMD EPYC), summing to 37 min.", "BoltzTraP2, band interpolation and Boltzmann transport, 4 runs (18 atoms): from 4 s (16 bands, 216 irreducible k-points) to 17 s (16 bands, 1,491 irreducible k-points) on 4 vCPUs (AMD EPYC), summing to 32 s.", "BoltzTraP2, band interpolation and Boltzmann transport (18 atoms, 16 bands, 4,058 irreducible k-points): 44 s on 32 vCPUs (AMD EPYC).", "Together these used 10 vCPU-hours."]}}